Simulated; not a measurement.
{"film": "amorphous In–Ga–Zn oxide (In:Ga:Zn = 4:2:3)", "defect": "one added O", "method": "Plane-wave PAW DFT in our DFT code, at the one k-point (¼, ¼, ¼) and at the film's own fixed lattice. r²SCAN found the structures, with the middle of a smooth cutoff at 330 eV in the searches and then at 540 eV. HSE06, DD-PBE0 and HISS are single points at those structures, at 510 eV. DD-PBE0 has 1/ε∞ = 0.267 of exact exchange, by the film's calculated ε∞, and HISS is a double range-separated hybrid. An even number of electrons was relaxed without spin, and then tested for a lower magnetic state in r²SCAN, but in the hybrids only at a peroxide's saddles with a narrow gap. \"HSE06, relaxed\" is no single point, but has each structure converged again in HSE06. At each charge DFT relaxed starting structures about the site. Where a first round of those gave a form of the wanted sort, with an even number of electrons, a learned potential proposed more. The lowest form of that sort was taken, which needn't be the lowest in the cell. Where hops were searched, it then settled, step by step, into any lower minimum that it reaches with its charge kept, either over less than 0.2 eV or, if that minimum is no hop away, by a way no higher than its lowest hop. The film wasn't annealed about it. At −2 the added O is an oxide ion like the rest, and is taken to be the one that is left over when all O are matched to the perfect film's sites by the least movement. At 0 two O are bonded, as a peroxide. The first starts lay within about 3.5 Å of the chosen O, and were followed wherever they relaxed to. The charge −1, which has one hole within 4.2 Å of the added O, was searched from their forms. A single hole counts as trapped if two atoms have at least 0.45 of its spin in r²SCAN, by Hirshfeld's moments. r²SCAN tends to spread a hole, and to distort the film too little about it. It may find none where a hybrid would, and the hybrids' single points may bind one too weakly. That, or a missed form, would make the correlation energy U too low. So a hole was also relaxed in HSE06 directly, with the metals pushed back from one O near the defect, and the spin set there. It began from r²SCAN's lowest minimum, or from the form with no hole, and r²SCAN's starts may include its result. In \"HSE06, relaxed\", levels and comparisons between sites take the lower of the two forms, unless that hole went over 4.2 Å away. Where it's over 0.1 eV the lower, those comparisons leave out the other methods' values that involve this charge, as a film's means always do. They leave out those values in every method where HSE06's hole didn't stay at the defect, and r²SCAN's lies over 0.2 eV above one that spread or went elsewhere. A hop moves the defect by over 1.5 Å, or changes which anions are bonded to each other. It keeps its charge all the way, and in r²SCAN has a barrier back of at least 0.15 eV. Ways on which the charge leaves for a band weren't aimed at, and don't count. An oxide ion often moves by pushing on the next, so any O within 3 Å of it may make that move. But where the spare's own place moves no more than 1.5 Å, it's called a rearrangement, and isn't ranked among the ion's hops. A peroxide's paths were searched without spin, so a lower one on which its two holes part would be missed. A hop's barrier is r²SCAN's highest saddle over the start, with no zero-point energy or correction for images. Where it has several, those within 0.1 eV of that one were tested too, and some lower ones, as where its prefactor is large. So was every saddle at which a peroxide's bond is over 1.6 Å long, or shared with a third O, as the hybrids raise those. Its rate adds the waiting time over any of them that lengthens the wait by a quarter or more in some method. An untested one may still be the slowest. A rate is along that one way, and counts no time in any minimum but the start. A hop's end may fall further. A single hop may be undone, so these aren't the activation energies of diffusion. Rates are from harmonic transition-state theory with quantum modes and no thermal expansion, times Skodje and Truhlar's tunnelling factor for a parabolic barrier. A prefactor is one saddle's rate divided by exp(−barrier/kT), so it includes the zero-point energy, which the barrier leaves out. Every method's rate has r²SCAN's prefactor, in which any other mode within 15 cm⁻¹ of zero counts as 15. A hop is a site's lowest of its sort in r²SCAN, even where the defect would sooner ionise. A site has no value where none of that sort was converged, and may have none where its search suggests a lower one, so those that have one needn't be typical. Nor has it one in a method in which the hop is shallow, with a filled level at its start or a counted saddle over the conduction edge or within 0.3 eV of it. Of a site's hops that end with the same sort of bonds among anions, only the lowest counts, and none does where a lower way was left unjoined. Two sites that lead to one form and hop count once. Each quantity is over the sites that have it in all the methods shown, if there are at least four, and a method that lacks over a fifth of its sites isn't shown. Any groups are by the metals about the defect's anion at the start.", "film's_making": "The film is modelled by 6 cubic, periodic and stoichiometric cells of 168 atoms, with no surface and no hydrogen of their own. A learned potential cooled each from a melt, at 10 K/ps from 1,900 to 700 K, at no pressure. 2 more of this film's cells were dropped for beginning to crystallise. r²SCAN relaxed the cells to zero pressure, though a cube keeps a shear stress of about 1 GPa, and aged them: it put a vacancy (neutral, and +2) or a proton at each O, or a hydride beside each metal atom, relaxed, undid that and relaxed again, and kept any form that was over 0.04 eV lower with no O–O or metal–metal bond. A wider search can still find lower ones. A sputtered or ALD film isn't made so, and its structure may differ.", "known_errors": {"hops": "At 14 sites of seven such defects in two compositions, r²SCAN's search was repeated with about twice the starts and paths. Two, of F and Cl in an O's place, found lower starts and hadn't ended. Of the others' 14 lowest barriers, eight stayed within 0.05 eV, and six fell, by 3 to 23%, so a lower hop is often missed. Converged again in cells four times as large, in r²SCAN at the lower cutoff, 13 barriers moved by 0.06 eV (root mean square; 4% of their mean), and one of them by about 20%. Another, which moves 26 atoms, didn't converge there. At the same structures, 94 r²SCAN barriers, none of them O₂'s, differed in VASP by 0.05 eV (root mean square; 4% of their mean), and the oxide ion's by 9%. Against the RPA at the same structures, 131 barriers of F, Cl, N₂ and the oxide ion differed by 8% in r²SCAN, 4% in HSE06, 5% in DD-PBE0 and 14% in HISS (root mean squares, over their mean of 1.3 eV). But 31 of a peroxide were on average 5% under the RPA's in r²SCAN, and 28% over it in HSE06, 33% in DD-PBE0 and 55% in HISS. These defects' prefactors weren't tested, and nor was the harmonic approximation."}, "lab_check": {"hops": "We know of no measured barrier or rate that is surely this defect's, so these values are unchecked."}, "density_g/cm³": 6.04, "sites": "12 in 6 cells, each an O that was chosen at random, apart from its cell's others", "sites_at_which_a_hop_was_found,_by_charge": {"−2": 12, "0": 12}, "the barrier of the lowest hop found at charge −2 (the spare oxide ion moves on), in eV": {"sites": 9, "mean": {"r²SCAN": 0.63, "HSE06": 0.66, "DD-PBE0": 0.67, "HISS": 0.76, "HSE06, relaxed": 0.66}, "standard_deviation": {"r²SCAN": 0.31, "HSE06": 0.32, "DD-PBE0": 0.32, "HISS": 0.38, "HSE06, relaxed": 0.32}, "least": {"r²SCAN": 0.21, "HSE06": 0.24, "DD-PBE0": 0.25, "HISS": 0.27, "HSE06, relaxed": 0.24}, "most": {"r²SCAN": 1.17, "HSE06": 1.2, "DD-PBE0": 1.21, "HISS": 1.31, "HSE06, relaxed": 1.23}, "note": "Those that have it needn't be typical. At 1 of them, in some method and with electrons at the conduction edge, the defect may sooner change its charge."}, "log10 of the rate per second of the lowest hop found at charge −2 (the spare oxide ion moves on), at 100 °C": {"sites": 9, "mean": {"r²SCAN": 4.5, "HSE06": 4.1, "DD-PBE0": 3.9, "HISS": 2.6, "HSE06, relaxed": 4.1}, "standard_deviation": {"r²SCAN": 4.3, "HSE06": 4.4, "DD-PBE0": 4.5, "HISS": 5.2, "HSE06, relaxed": 4.5}}, "log10 of the rate per second of the lowest hop found at charge −2 (the spare oxide ion moves on), at 250 °C": {"sites": 9, "mean": {"r²SCAN": 6.9, "HSE06": 6.6, "DD-PBE0": 6.5, "HISS": 5.6, "HSE06, relaxed": 6.6}, "standard_deviation": {"r²SCAN": 3.1, "HSE06": 3.2, "DD-PBE0": 3.2, "HISS": 3.7, "HSE06, relaxed": 3.2}}, "log10 of the rate per second of the lowest hop found at charge −2 (the spare oxide ion moves on), at 400 °C": {"sites": 9, "mean": {"r²SCAN": 8.2, "HSE06": 8.0, "DD-PBE0": 7.9, "HISS": 7.2, "HSE06, relaxed": 8.0}, "standard_deviation": {"r²SCAN": 2.5, "HSE06": 2.5, "DD-PBE0": 2.6, "HISS": 2.9, "HSE06, relaxed": 2.6}}, "the barrier of the lowest hop found at charge 0 (the O–O bond passes to another pair of O), in eV": {"sites": 10, "mean": {"r²SCAN": 0.97, "HSE06": 1.37, "DD-PBE0": 1.41, "HISS": 1.7, "HSE06, relaxed": 1.37}, "standard_deviation": {"r²SCAN": 0.21, "HSE06": 0.23, "DD-PBE0": 0.23, "HISS": 0.25, "HSE06, relaxed": 0.23}, "least": {"r²SCAN": 0.6, "HSE06": 0.93, "DD-PBE0": 0.97, "HISS": 1.16, "HSE06, relaxed": 0.93}, "most": {"r²SCAN": 1.29, "HSE06": 1.71, "DD-PBE0": 1.77, "HISS": 2.1, "HSE06, relaxed": 1.7}, "note": "At 10 of them, in some method and with electrons at the conduction edge, the defect may sooner change its charge."}, "log10 of the rate per second of the lowest hop found at charge 0 (the O–O bond passes to another pair of O), at 100 °C": {"sites": 10, "mean": {"r²SCAN": 0.2, "HSE06": -5.2, "DD-PBE0": -5.8, "HISS": -9.7, "HSE06, relaxed": -5.2}, "standard_deviation": {"r²SCAN": 2.6, "HSE06": 2.9, "DD-PBE0": 2.9, "HISS": 3.2, "HSE06, relaxed": 2.8}}, "log10 of the rate per second of the lowest hop found at charge 0 (the O–O bond passes to another pair of O), at 250 °C": {"sites": 10, "mean": {"r²SCAN": 3.9, "HSE06": 0.0, "DD-PBE0": -0.5, "HISS": -3.2, "HSE06, relaxed": 0.0}, "standard_deviation": {"r²SCAN": 1.8, "HSE06": 2.0, "DD-PBE0": 2.0, "HISS": 2.3, "HSE06, relaxed": 2.0}}, "log10 of the rate per second of the lowest hop found at charge 0 (the O–O bond passes to another pair of O), at 400 °C": {"sites": 10, "mean": {"r²SCAN": 5.9, "HSE06": 2.9, "DD-PBE0": 2.5, "HISS": 0.4, "HSE06, relaxed": 2.9}, "standard_deviation": {"r²SCAN": 1.4, "HSE06": 1.5, "DD-PBE0": 1.5, "HISS": 1.7, "HSE06, relaxed": 1.5}}}